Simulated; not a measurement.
{"title": "Diffusion of Sc through Ta₅N₆, as an interstitial", "series": ["Guests in Ta₅N₆, between the sites", "Sc in conducting nitrides, between the sites"], "method": "Plane-wave PAW DFT in our DFT code, in a neutral periodic cell of the ideal crystal, of fixed size, at 0 K, with no zero-point energy or spin–orbit coupling. The learned potentials PET-MAD-S 1.6 and PET-OMat-S 1.0 proposed starting structures, and give none of the values. r²SCAN relaxed them with quicker settings: a 2×2×1 k-mesh, a smearing of 0.2 eV, coarser grids, larger cores for a host's late metals, and plane waves that fade out around 390 eV. r²SCAN's energies are single points at those structures, on a 7×7×3 mesh (interpolated from a coarser one) with that cutoff at 510 eV and a search for lower electronic and magnetic states, and are extrapolated from a smearing of 0.1 eV to none. PBEsol, RPBE and optB86b-vdW gave single points on the coarse mesh, with spin only where r²SCAN has moments and with those structures stretched to each one's own lattice, and take r²SCAN's correction for the mesh. Tantalum has 13 valence electrons.", "search": "As the barrier was high, each potential led a search of its own. In the one that is kept, the potential found 59 forms and tried 204 paths between them. Over both, r²SCAN made 44 relaxations, screened the saddles that could matter by single points, and made 17 climbing-image elastic bands, from bent starts. No saddle's vibrations were calculated. The search lets the guest push out a host atom that stays near, but adds no other defect to the ideal crystal. This is diffusion through the perfect lattice, while in a real film grain boundaries are often much faster.", "definitions": "The migration barrier is the highest saddle of the lowest path found on which the guest can travel without end, over the defect's lowest form. The highest saddle over the guest's own element is the solution energy plus the barrier. The guest comes from hexagonal close-packed Sc. A relaxation volume is by how much the defect would swell the crystal at a fixed shape (which the bulk modulus also assumes), and directions are on the conventional cell's three axes.", "known_errors": "Interstitials' barriers in compounds haven't been checked against measurements. In tests, a final mesh 1.6 times as dense moved 9 barriers by 0.01 eV on average (0.4% of their size, and 0.03 eV at most), and 21 vacancies' formation energies by 0.03 eV on average (1.4% of their size, and 0.13 eV at most). Cells of twice the size moved 14 barriers by 0.09 eV on average (3.0% of their size, and 0.39 eV at most), and 12 vacancies' formation energies by 0.07 eV on average (2.3% of their size, and 0.29 eV at most). VASP in our DFT code's place moved 7 barriers by 0.01 eV on average (0.3% of their size, and 0.02 eV at most), and 4 vacancies' formation energies by 0.01 eV on average (0.3% of their size, and 0.02 eV at most). The search can miss a lower path or form. Of 53 routes that a test searched again, twice as hard and with other potentials, 4 ended with a saddle or a resting form over 0.1 eV lower, and 2 with one that much higher, by up to 23% of the barrier. ", "host": {"name": "Ta₅N₆", "structure": "Nb₅N₆ type, with ordered metal vacancies", "space_group": "P6_3/mcm (193)", "r²SCAN lattice constants, Å": [5.186, 5.186, 10.42], "r²SCAN bulk modulus, GPa": 306, "supercell": "176 sites, at least 10.37 Å from their images", "formation energy, eV per atom": {"r²SCAN": -1.3, "PBEsol": -1.31, "RPBE": -0.93, "optB86b-vdW": -1.3}, "r²SCAN mean Bader charges, e": {"Ta": 2.05, "N": -1.71}}, "values": {"migration barrier, eV": {"PBEsol": 4.86, "RPBE": 4.22, "optB86b-vdW": 4.64}, "solution energy, eV": {"r²SCAN": -1.38, "PBEsol": -1.62, "RPBE": -0.92, "optB86b-vdW": -1.64}, "highest saddle over the guest's own element, eV": {"PBEsol": 3.24, "RPBE": 3.31, "optB86b-vdW": 3.0}, "directions": "That barrier is for travel within the (0 0 1) plane or any equivalent.", "migration barrier in all three dimensions (an upper bound), eV": {"r²SCAN": 6.91, "PBEsol": 7.18, "RPBE": 6.42, "optB86b-vdW": 6.97}}, "rates": {"about": "Each is log₁₀ of a rate in s⁻¹, as ν exp(−E/kT) with that functional's energy. ν is 6.7 THz, the frequency in a sine-shaped well of the limiting hop's r²SCAN height, length and mass. That leaves out the entropy and the number of equivalent hops, which can add two or more decades, and an error of 0.1 eV is 0.75 decades at 400 °C.", "one interstitial's passages over the highest saddle": {"100 °C": {"r²SCAN": -48.0, "PBEsol": -52.8, "RPBE": -44.2, "optB86b-vdW": -49.9}, "400 °C": {"r²SCAN": -20.9, "PBEsol": -23.6, "RPBE": -18.8, "optB86b-vdW": -21.9}, "800 °C": {"r²SCAN": -8.3, "PBEsol": -10.0, "RPBE": -7.0, "optB86b-vdW": -9.0}}}, "the lowest form, in r²SCAN": {"form": "The guest lies off the sites, 2.17 Å from the nearest.", "guest's nearest atoms' distances, Å": {"N": [2.18, 2.18, 2.18, 2.19, 2.19, 2.19]}, "guest's Bader charge, e": 1.8, "guest's Bader volume, Å³": 8.1, "guest's moment, μB": 0.0, "relaxation volume, Å³": 7.4, "atoms around the guest (x y z from it, Å)": "N 0.89 1.54 1.27; N -0.89 -1.54 -1.27; N 1.78 0.00 -1.27; N -0.89 1.54 -1.27; N -1.78 0.00 1.27; N 0.88 -1.54 1.27; Ta 2.71 1.57 0.00; Ta -2.71 -1.57 0.00; Ta 0.00 3.13 0.00; Ta 0.00 -3.14 0.00; Ta 2.72 -1.57 0.00; Ta -2.72 1.57 0.00; Ta 0.85 -1.47 -2.66; Ta -0.85 1.46 2.66; Ta 1.69 0.00 2.66; Ta 0.85 1.47 -2.66; Ta -1.70 0.00 -2.66; Ta -0.85 -1.47 2.66"}, "the highest saddle, in r²SCAN": {"on a hop in which": "the guest moves 2.95 Å", "guest's nearest atoms' distances, Å": {"N": [1.94, 1.94, 2.49, 2.5, 2.5, 2.5]}, "guest's Bader charge, e": 1.8, "guest's Bader volume, Å³": 9.1, "guest's moment, μB": 0.0, "relaxation volume, Å³": 14.9, "atoms around the guest (x y z from it, Å)": "N -0.55 0.96 1.60; N 0.55 -0.96 -1.59; N 0.44 2.13 -1.23; N -2.06 0.69 -1.23; N -0.43 -2.13 1.23; N 2.06 -0.69 1.23; Ta -1.37 2.40 0.06; Ta 1.37 -2.40 -0.05; Ta -0.39 0.67 -2.73; Ta 0.39 -0.67 2.73; N 3.06 0.62 -1.38; N -3.06 -0.62 1.38; N 2.07 2.34 1.38; N -2.07 -2.35 -1.38"}, "path": {"about": "Energies here are r²SCAN's with the quicker settings, over form A, which is the lowest with the final ones. These hops can be repeated without end in this periodic cell, if perhaps not in an endless crystal, and each round advances the guest by 2.59 Å along [1 0 0] on average.", "forms": {"A": {"energy, eV": 0.0, "form": "The guest lies off the sites, 2.17 Å from the nearest."}, "B": {"energy, eV": 0.22, "form": "The guest is on a site of Ta, 0.08 Å from its centre. An atom of Ta (3.2 Å from the guest) lies off the sites, 2.15 Å from an atom of N."}, "C": {"energy, eV": 0.97, "form": "The guest is on a site of Ta, 0.03 Å from its centre. Empty or shared site: Ta (3.0 Å from the guest). An atom of Ta (3.1 Å from the guest) lies off the sites, 2.11 Å from an atom of N. An atom of Ta (3.1 Å from the guest) lies off the sites, 2.11 Å from an atom of N."}, "D": {"energy, eV": 1.15, "form": "The guest is on a site of Ta, 0.03 Å from its centre. Empty or shared site: Ta (3.0 Å from the guest). An atom of Ta (3.0 Å from the guest) lies off the sites, 2.18 Å from an atom of N. An atom of Ta (3.1 Å from the guest) lies off the sites, 2.08 Å from an atom of N."}}, "hops": [{"from": "B", "to": "C", "in which": "an atom of Ta moves 2.85 Å", "top, eV": 4.58}, {"from": "D", "to": "D", "in which": "the guest moves 2.95 Å", "top, eV": 4.74}, {"from": "C", "to": "B", "in which": "an atom of Ta moves 2.85 Å", "top, eV": 4.58}]}, "notes_on_the_results": {"doubts": ["In r²SCAN this ideal crystal would gain by forming vacancies at any chemical potentials, so a real one probably differs from it, and nothing is given for an equilibrium."]}, "run_times": ["r²SCAN relaxation of the perfect supercell, in our DFT code (176 atoms): 78 s on 16 vCPUs (AMD EPYC).", "r²SCAN single points at the full cutoff, on the fine mesh with a search for lower electronic states, and on the coarse mesh, in our DFT code (176 atoms): 936 s on 32 vCPUs (Intel Xeon).", "single points in PBEsol, RPBE, optB86b-vdW, in our DFT code (176 atoms): 136 s on 8 vCPUs (AMD EPYC).", "relaxations of a reference crystal or molecule in each functional, in our DFT code, 8 runs (1 to 22 atoms): 5 to 45 s each on 8 vCPUs (AMD EPYC).", "a search for forms and paths with the learned potential PET-MAD-S 1.6, which only proposes structures (177 atoms): 6,723 s on 8 vCPUs (AMD EPYC).", "a stretch of the search for the lowest path, which is many r²SCAN relaxations and elastic bands, in our DFT code, 2 runs (177 atoms): 198 to 447 s each on one H100.", "a search for forms and paths with the learned potential PET-OMat-S 1.0, which only proposes structures (177 atoms): 4,902 s on 8 vCPUs (AMD EPYC).", "r²SCAN single points at the full cutoff, on the fine mesh with a search for lower electronic states, and on the coarse mesh, in our DFT code, 4 runs (177 atoms): 42 to 67 s each on one H100.", "single points in PBEsol, RPBE, optB86b-vdW, in our DFT code (177 atoms): 43 s on one H100."]}